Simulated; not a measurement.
{"formula": "Rb2SiTe3O12", "space_group": "R-3m", "property": "orbital make-up of the electronic states", "method": {"name": "r²SCAN, with Löwdin's projections of the states", "program": "our DFT code", "known_error": "In our tests on 61 crystals, our DFT code and VASP agreed within 0.05 eV on a centre and 1 point on a share nine times in ten, but another choice of orbitals often changes a share by 10 to 60% of itself, and typically moves a centre by 0.1 eV, or by 0.3 for an early metal's d and 0.7 for a metal's p."}, "notes": ["Our DFT code projects the states on free atoms' orbitals, made orthogonal by Löwdin's method, and our own script averages over energy, so counts and shares are approximate.", "A shell's centre is the mean energy of the middle 80% of its filled states, over all its element's atoms, and its marks are the means around their 10% and 90% points. Its count includes its share of the bonds, so a formally empty shell has one too.", "What a shell has below the lowest energy that is counted, as in the 2s bands of N, O and F, is left out, so its count can be short.", "Energies are from the valence-band top, and states are counted down to −12 eV, or −17 for Rb 4p and Te 5s. A shell may have gaps between its marks, so its centre is a mean and needn't be a level. Weight in a distant band can pull a mark far out, and the centre too.", "The shares of the highest filled and the lowest empty state are means over any states that are degenerate with them. Those within 0.3 eV can differ, since a flatter band nearby can outweigh that state.", "The rest of the states lies in shells that aren't named, such as most elements' outer s, or in no orbital, as between the atoms. Most metals' empty p shells aren't projected on, so their neighbours' counts and shares take in part of that weight.", "These states are calculated without spin–orbit coupling, which would split Rb 4p and Te 5p.", "The remaining notes are on the crystal's structure and ground state.", "The gap in r²SCAN is typically 20 to 30% too narrow, by our tests."], "values": {"filled_shells": {"Rb 4p": {"electrons_per_atom": 6.0, "centre_eV": -8.44, "lower_mark_eV": -8.5, "upper_mark_eV": -8.2}, "Si 3p": {"electrons_per_atom": 0.9, "centre_eV": -5.69, "lower_mark_eV": -9.7, "upper_mark_eV": -3.1}, "Te 5s": {"electrons_per_atom": 0.7, "centre_eV": -10.36, "lower_mark_eV": -11.5, "upper_mark_eV": -6.1}, "Te 5p": {"electrons_per_atom": 1.3, "centre_eV": -6.19, "lower_mark_eV": -8.9, "upper_mark_eV": -3.4}, "O 2p": {"electrons_per_atom": 5.1, "centre_eV": -2.78, "lower_mark_eV": -7.1, "upper_mark_eV": -0.6}}, "shares_within_0.3_eV_of_the_valence_band_top_percent": {"O 2p": 97, "Te 5p": 1, "the rest": 2}, "shares_within_0.3_eV_of_the_conduction_band_bottom_percent": {"O 2p": 36, "Te 5s": 36, "the rest": 27}, "shares_of_the_highest_filled_state_percent": {"O 2p": 98, "Te 5p": 1, "the rest": 1}, "shares_of_the_lowest_empty_state_percent": {"Te 5s": 36, "O 2p": 34, "the rest": 30}}, "structure": {"cell": {"a": 7.108, "c": 16.503}, "sites": [["Rb", "6c", 0, 0, 0.3676], ["Si", "3a", 0, 0, 0], ["Te", "9d", 0.5, 0, 0.5], ["O", "18h", 0.1218, 0.8782, 0.9415], ["O", "18h", 0.1315, 0.8685, 0.1986]], "relaxed_in": "r²SCAN", "starting_structure": "a guess, made by putting other elements into another crystal's structure, and relaxing or resizing it with learned potentials"}, "ground_state": {"method": "r²SCAN", "program": "our DFT code", "energy_above_hull_meV_per_atom": 0, "magnetic_order": "none"}, "notes_on_the_results": {"notes": ["The highest energy at which Rb 4p holds most of the states is −8.27 eV, with no empty range between that and the next filled states."]}, "run_times": {"this_property": ["Our DFT code, r²SCAN single point with density of states (18 atoms, 5×5×5 k-mesh, 10×10×10 k-mesh for the density of states): 25 s on 16 vCPUs (Intel Xeon)."]}}